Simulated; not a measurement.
{"formula": "Ba2Bi2O7", "space_group": "Imma", "property": "surface energy and band edges", "of": {"face": "(0 0 1)", "terminations": ["half a plane of O, with Ba2Bi2 at 0.55 Å beneath it as cut", "half a plane of O, with O at 0.67 Å beneath it as cut"]}, "method": {"name": "r²SCAN on a slab", "program": "dft"}, "notes": ["The cut leaves half of one plane on each side, and a face that ends in a whole plane can have very different values.", "The cut breaks 13.6 Ba–O (2.54 to 3.02 Å) and 6.8 Bi–O (2.03 to 2.17 Å) bonds per nm², for the two new faces together.", "The slab's two sides differ, so its energy and stress are their means, and any pair of numbers is in the order of the terminations.", "The slab is bare and stoichiometric. A learned potential (PET-OMat) chose its cut.", "The values leave out spin–orbit coupling."], "caution": "Some of these results are doubtful; see the notes after them.", "structure": {"cell": {"a": 8.011, "b": 11.038, "c": 8.175}, "sites": [["Ba", "4a", 0, 0, 0], ["Ba", "4c", 0.25, 0.25, 0.25], ["Bi", "4b", 0, 0, 0.5], ["Bi", "4d", 0.25, 0.25, 0.75], ["O", "4e", 0, 0.25, 0.8512], ["O", "8h", 0, 0.0915, 0.2851], ["O", "16j", 0.204, 0.1192, 0.5673]], "relaxed_in": "r²SCAN", "starting_structure": "a guess, made by putting other elements into another crystal's structure, and relaxing or resizing it with learned potentials", "slab": {"atoms": 110, "thickness_A": 20.4, "surface_cell": {"a": 8.01, "b": 11.04, "gamma": 90.0}}}, "values": {"mean_surface_energy_J_per_m2": null, "ionisation_energy_eV": null, "electron_affinity_eV": null}, "ground_state": {"method": "r²SCAN", "program": "dft", "energy_above_hull_meV_per_atom": 0, "magnetic_order": "none"}, "notes_on_the_results": {"notes": ["As cut, the slab seems to have an electric field inside, from a polar cut or from charge that passes between its sides, and it wasn't relaxed. Another termination of this face needn't have one. Such a field tilts a slab's levels, and makes its energy depend on its thickness. So its figures are unreliable, and none is given as a value.", "The remaining notes are on the crystal's structure and ground state.", "At its size, the gap in r²SCAN is typically 20 to 40% too narrow, by our tests, and can be under half the real one."], "on_the_method": {"known_error": "None applies, since it gives no value."}}, "run_times": {"this_property": ["The learned potential PET-OMat, first guess at the structure, which DFT may not use (22 atoms): 13 s on 4 vCPUs (Intel Xeon).", "The learned potential PET-OMat, screening and relaxations of candidate slabs, 5 runs (at most 128 atoms): from 92 s (1 face) to 9.1 min (12 faces) on 16 vCPUs, summing to 18 min.", "r²SCAN single point, 25 runs: from 32 s (44 atoms, 48 k-points) to 12 min (132 atoms, 28 k-points, cell with vacuum) on 16 vCPUs (AMD EPYC), summing to 84 min.", "r²SCAN single point, 5 runs (22 atoms): from 31 s (96 k-points) to 46 s (108 k-points) on 4 vCPUs (AMD EPYC), summing to 3.1 min.", "r²SCAN relaxation in a fixed cell, 3 runs (cell with vacuum): from 66 s (66 atoms, 6 k-points, 7 steps) to 8.5 min (110 atoms, 20 k-points, 9 steps) on 16 vCPUs, summing to 13 min.", "r²SCAN single point with band energies (110 atoms, 35 k-points, bands at 14 k-points, cell with vacuum): 6.8 min on 16 vCPUs (AMD EPYC).", "r²SCAN single point with band energies, 2 runs (22 atoms, bands at 1 k-point): 16 s (48 k-points) and 22 s (4×4×4 k-mesh) on 4 vCPUs (AMD EPYC).", "HSE06 single point with band energies (22 atoms, 48 k-points, bands at 3 k-points): 60 s on 16 vCPUs (AMD EPYC).", "Together these used 33 vCPU-hours.", "These runs were for 8 cuts of its faces together."]}}